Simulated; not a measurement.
{"reaction": "MoOCl4 + CH3OH → Mo(CH3O)(OH)Cl4", "what": "Addition in the gas: the H–CH3O bond of CH3OH adds across Mo=O, with CH3O going to Mo.", "about": "One reaction of two uncharged molecules in the gas. The first is a precursor for atomic layer or chemical vapour deposition, a fragment of one or the product of its earlier exchanges, and the other a co-reactant, etchant, by-product or radical that it may meet. Such reactions run where doses overlap, and are only analogues of those on a surface. The reaction was listed by rule, so the same pair may react faster in another way, and its molecules may never have been made. Each is taken as a monomer, though some, such as BH3 and many of Al's, dimerise. Formulas show which atoms are joined, and no multiple bonds.", "method": {"program": "PySCF 2.15.1, in Gaussian basis sets with density fitting. Elements beyond Kr have scalar-relativistic core potentials, and lighter ones no relativity.", "search": "The learned potential OrbMol-v2 searched each molecule's shapes, conformers and spins. It sought the path from random guesses with the bonds half made, and by drawing the free molecules together, and followed each saddle down on both sides. Isomers of one complex are taken to interconvert freely.", "structures": "The lowest few forms of each molecule and the lowest path's saddles were relaxed in ωB97X-D3(BJ), in def2-TZVP with def2-SVP on C and H. So were that path's intermediates, and the reactants' complex and the deepest one where the potential binds them by over 34 kJ/mol, in one whole spin. That functional also gave the harmonic vibrations (by finite differences), the dipoles, the Mayer bond orders and the Hirshfeld charges, whose free atoms are spherical, spin-restricted Hartree–Fock ones. A structure that is marked as repeated is ωB97X-V's instead, as are its vibrations.", "energies": "Single points on those structures in def2-TZVPD, with no counterpoise correction. ωB97M-V is the main method, and each molecule has the spin that is lowest in it. Open shells are unrestricted, and so is a singlet saddle, pair's complex or molecule with a partly filled d shell, where ωB97X-D3(BJ) finds that lower. Those states were tested for stability only in that functional, from which the others start. The d⁰ molecules of Cr, Ru and Os were tested too, unless a doubt says otherwise, but are taken as open shells only where all four functionals prefer that by 8 kJ/mol or more, since exact exchange favours it. Other singlet molecules are restricted and untested. r²SCAN has no exact exchange, and usually puts barriers too low. Spin–orbit coupling is left out, but for the levels of free O, OH and halogen atoms, which are from separate first-order PBE0 runs in our DFT code.", "CCSD(T)": "On restricted Hartree–Fock orbitals with a frozen core, in def2-TZVPP, plus MP2's change on going to def2-QZVPP. It isn't extrapolated to a complete basis. Transition metals' outer s and p shells, and the d shells of Ga to Br and In to I, are correlated in these valence bases with no counterpoise correction, which overbinds their saddles and complexes (by up to 26 kJ/mol, or 39%, in a few tests in MP2).", "thermal_terms": "Ideal gases at 1 bar, of rigid rotors with unscaled harmonic vibrations, each in one conformer. The entropy of modes under about 100 cm⁻¹ is damped by Grimme's formula. All the methods share these terms.", "rates": "Transition-state theory from the free reactants over each saddle, with Eckart's tunnelling. That is in series with their meeting, as hard spheres 5 Å across, and with the products' parting, by detailed balance with such a meeting (or for a single product, with its falling apart at kT/h). They're forward rates, in the limit of high pressure, with any complex in a steady state. An error of 10 kJ/mol changes one eightfold at 300 °C. The shared entropies' error can be tenfold too, and isn't in the spread."}, "known_errors": ["Against measurements on small molecules, ωB97M-V missed three of our five marks. Its reaction enthalpies are off by 7 kJ/mol on average (8%) in 27 cases with no transition metal, which passed, and by 20 (24%) in 14 with one, which missed. Its 16 rates of abstraction are off threefold on average, which passed. Its 12 other rates are off twentyfold, and their changes between like cases by 106%, which missed. The worst are its only two of transition metals: Ti(NMe2)4 with NH3 is ten million times too slow, for no known reason, and Fe(CO)4 with H2, which changes spin, 20,000 times too fast. Its 20 activation energies are off by 7 kJ/mol (42%), which missed. In that order CCSD(T), which lacks that Ti case, is off by 6%, 16%, elevenfold, eightfold and 21%. Four more cases have no calculated rate. Nearly all the rates are of silanes and germanes, and none is of Mo, W, Ru, Rh or Ir, nor of an exchange between centres, a silylation, an addition to an oxo or a transfer of O.", "In 47 random cases with a rate, most of them small, a separate search from other random starts gave one over ten times higher in 1 (2%), by 300,000 times, and over ten times lower in 2.", "DFT refines only the potential's lowest saddle for a stage, unless that fails. "], "molecules": {"MoOCl4": {"spin": "singlet", "charges_e": ["Mo +0.82"], "dipole_D": 0.01, "symmetry_number": 4}, "CH3OH": {"spin": "singlet", "reacting_bonds": ["H–O 0.96 Å, order 0.98"], "dipole_D": 1.78, "symmetry_number": 1}, "Mo(CH3O)(OH)Cl4": {"spin": "singlet", "reacting_bonds": ["Mo–O 1.79 Å, order 1.21", "H–O 0.97 Å, order 0.93"], "charges_e": ["Mo +0.83"], "dipole_D": 2.38, "symmetry_number": 1}}, "the_parted_bond_in_the_product": "H–O 4.13 Å, order 0.00", "reaction_enthalpy_at_298_K_kJ_mol": {"ωB97M-V": 18.7, "PW6B95-D3(BJ)": 5.6, "PBE0-D3(BJ)": 4.3, "r²SCAN-D4": -15.5, "CCSD(T)": 23.8, "range": "39.3 kJ/mol, 289% of their mean size", "signs": "differ"}, "of_which_zero_point_kJ_mol": 3.7, "reaction_entropy_at_298_K_J_mol_K": -152.3, "ωB97M-V_reaction_free_energy_at_1_bar_kJ_mol": {"100 °C": 76.1, "200 °C": 91.8, "300 °C": 107.3, "400 °C": 122.6}, "paths": [{"whole_spin": "singlet", "tries": 192, "path": "The lowest found. A lower one may exist.", "stages": [{"repeated": "So it was repeated in ωB97X-V, which gave any structure and vibrations here. ", "saddle_between": "the reactants' complex and the product, by descents in DFT", "imaginary_mode_cm-1": "1254i", "enthalpy_over_the_free_reactants_at_298_K_kJ_mol": {"ωB97M-V": 96.3, "PW6B95-D3(BJ)": 84.4, "PBE0-D3(BJ)": 80.3, "r²SCAN-D4": 59.7, "CCSD(T)": 95.3, "range": "36.6 kJ/mol, 44% of their mean size", "signs": "agree"}, "of_which_zero_point_kJ_mol": -4.9, "entropy_at_298_K_J_mol_K": -168.2, "parting": ["H–O 1.32 Å, order 0.31"], "forming": ["Mo–O 2.05 Å, order 0.72", "H–O 1.13 Å, order 0.58"], "charge_on_the_first_reactants_atoms_e": -0.07, "structure_Å": "Mo 0.00 0.00 0.00; Cl 0.32 2.08 0.97; Cl 1.99 -0.58 0.98; Cl 0.13 -2.00 -1.08; Cl 0.39 1.04 -1.96; O -1.76 0.03 0.07; C -0.20 -0.56 3.16; H 0.56 -1.34 3.32; H 0.25 0.43 3.35; H -1.05 -0.72 3.84; O -0.69 -0.62 1.83; H -1.77 -0.30 1.15"}]}], "rates": {"°C": [100, 200, 300, 400], "log10_rate_constant_cm3_per_molecule_and_s": {"ωB97M-V": [-28.2, -25.4, -23.5, -22.1], "PW6B95-D3(BJ)": [-26.5, -24.1, -22.4, -21.2], "PBE0-D3(BJ)": [-26.0, -23.6, -22.0, -20.9], "r²SCAN-D4": [-23.1, -21.4, -20.2, -19.3], "CCSD(T)": [-28.1, -25.3, -23.4, -22.0], "range": [5.1, 4.0, 3.3, 2.8]}, "ωB97M-V_log10_chance_per_collision": [-18.8, -16.1, -14.2, -12.9], "ωB97M-V_limited_at_300_°C_by": "a saddle", "ωB97M-V_tunnelling_factor_at_the_highest_saddle": [3.2, 2.0, 1.6, 1.4]}, "doubts": ["A single product has to lose its energy in collisions, so at a reactor's low pressure the rate can be far lower, or the product may fall apart in another way."], "run_times": ["search over shapes, conformers and spins, with the learned potential OrbMol-v2, 3 runs (6 to 12 atoms): 12 to 55 s each on 4 vCPUs (AMD EPYC).", "ωB97X-D3(BJ) relaxations and vibrations, and single points in four functionals, in PySCF, 2 runs (6 to 12 atoms): 326 to 1,989 s each on 8 vCPUs (AMD EPYC).", "ωB97X-D3(BJ) relaxations and vibrations, and single points in four functionals, in PySCF (6 atoms): 31 s on 4 vCPUs (AMD EPYC).", "search for a reaction's path, with the learned potential OrbMol-v2, 2 runs (12 atoms): 241 to 261 s each on 16 vCPUs (AMD EPYC, Intel Xeon).", "ωB97X-D3(BJ) saddle search and vibrations, and single points in four functionals, in PySCF (12 atoms): 2,507 s on 8 vCPUs (AMD EPYC).", "ωB97X-V saddle search and vibrations, and single points in four functionals, in PySCF (12 atoms): 2,609 s on 32 vCPUs (AMD EPYC).", "CCSD(T) in a triple-zeta basis, and MP2 in that and a quadruple-zeta one, in PySCF, 2 runs (12 atoms): 3,218 to 3,533 s each on 32 vCPUs (AMD EPYC).", "CCSD(T) in a triple-zeta basis, and MP2 in that and a quadruple-zeta one, in PySCF (6 atoms): 504 s on 8 vCPUs (AMD EPYC).", "CCSD(T) in a triple-zeta basis, and MP2 in that and a quadruple-zeta one, in PySCF (6 atoms): 21 s on 4 vCPUs (AMD EPYC)."]}